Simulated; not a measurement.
{"series": "Reactions of ScHCl2 in the gas: exchange at Sc–Cl", "what_changes": "the other molecule", "about": "These values are gathered from the members' own records, and the series may have further members that aren't given here. A pair of members is compared in the methods that have both. The methods disagree on it if two put it in opposite orders, each by more than any stated margin, and it's otherwise too close to tell if one is within that margin. Signs are counted likewise. A percentage is null where the mean size is within the margin. Agreement between methods doesn't show that they're right.", "quantities": [{"quantity": "the reaction's enthalpy at 298 K, in kJ/mol", "methods_and_checks": ["Single points in def2-TZVPD in PySCF, on ωB97X-D3(BJ) structures (or in a few cases ωB97X-V's) that the learned potential OrbMol-v2 proposed, with harmonic thermal terms. Each is one reaction of free molecules in the gas, which was listed by rule, and the pair may react faster in another way. Against measurements on small molecules, ωB97M-V missed three of our five marks. Its reaction enthalpies are off by 7 kJ/mol on average (8%) in 27 cases with no transition metal, which passed, and by 20 (24%) in 14 with one, which missed. Its 16 rates of abstraction are off threefold on average, which passed. Its 12 other rates are off twentyfold, and their changes between like cases by 106%, which missed. The worst are its only two of transition metals: Ti(NMe2)4 with NH3 is ten million times too slow, for no known reason, and Fe(CO)4 with H2, which changes spin, 20,000 times too fast. Its 20 activation energies are off by 7 kJ/mol (42%), which missed. In that order CCSD(T), which lacks that Ti case, is off by 6%, 16%, elevenfold, eightfold and 21%. Four more cases have no calculated rate. Nearly all the rates are of silanes and germanes, and none is of Mo, W, Ru, Rh or Ir, nor of an exchange between centres, a silylation, an addition to an oxo or a transfer of O."], "members": [{"member": "ScHCl2 + AlH3 → ScH2Cl + AlH2Cl", "note": "Its own record has doubts.", "ωB97M-V": 59.7, "PW6B95-D3(BJ)": 65.9, "PBE0-D3(BJ)": 65.9, "r²SCAN-D4": 67.9}, {"member": "ScHCl2 + BH3 → ScH2Cl + BH2Cl", "note": "Its own record has doubts.", "ωB97M-V": 124.0, "PW6B95-D3(BJ)": 127.6, "PBE0-D3(BJ)": 126.1, "r²SCAN-D4": 132.0}, {"member": "ScHCl2 + H2 → ScH2Cl + HCl", "ωB97M-V": 210.5, "PW6B95-D3(BJ)": 219.3, "PBE0-D3(BJ)": 215.4, "r²SCAN-D4": 227.0}, {"member": "ScHCl2 + SiH4 → ScH2Cl + SiH3Cl", "ωB97M-V": 136.0, "PW6B95-D3(BJ)": 143.2, "PBE0-D3(BJ)": 142.3, "r²SCAN-D4": 148.0}], "agreement": {"margin": 4.0, "all methods": {"on_each_member's_sign": {"agree": 4, "disagree": 0}, "on_each_pair's_order": {"agree": 6, "disagree": 0}}, "PW6B95-D3(BJ) against ωB97M-V": {"on_each_member's_sign": {"agree": 4, "disagree": 0}, "on_each_pair's_order": {"agree": 6, "disagree": 0}, "mean_difference": 6.45, "mean_absolute_difference_as_percent_of_the_mean_size": 4.9, "mean_absolute_difference_in_changes_between_members_as_percent_of_their_mean_size": 3.6}, "PBE0-D3(BJ) against ωB97M-V": {"on_each_member's_sign": {"agree": 4, "disagree": 0}, "on_each_pair's_order": {"agree": 6, "disagree": 0}, "mean_difference": 4.88, "mean_absolute_difference_as_percent_of_the_mean_size": 3.7, "mean_absolute_difference_in_changes_between_members_as_percent_of_their_mean_size": 3.0}, "r²SCAN-D4 against ωB97M-V": {"on_each_member's_sign": {"agree": 4, "disagree": 0}, "on_each_pair's_order": {"agree": 6, "disagree": 0}, "mean_difference": 11.2, "mean_absolute_difference_as_percent_of_the_mean_size": 8.4, "mean_absolute_difference_in_changes_between_members_as_percent_of_their_mean_size": 6.3}}}]}